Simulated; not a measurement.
{"property": "wetting of a surface by a metal: the energies of its first pseudomorphic layers", "metal": "Zn", "substrate": "bare ZrN(100)", "series": ["Whole layers on bare ZrN(100), by the metal", "Whole layers of Zn, by the substrate"], "slab": "The slab was cut from the bulk crystal, with 8 atomic layers. The lowest 2 are held at the bulk's places. Its cell has 16 atoms. ", "method": "Plane-wave PAW DFT, with a dipole correction, a 15×15 k-mesh and 0.15 eV of Gaussian smearing, from which the energies are extrapolated to none. r²SCAN+rVV10 (cutoff 510 eV) chose the structures. PBEsol (510 eV), rev-vdW-DF2 (510 eV) and RPBE (510 eV) relaxed those again wherever they give a value, with no wider search. All are on r²SCAN+rVV10's lattice. In the DFT code each final energy had a search for lower electronic states with collinear spins, which doesn't try every magnetic order. There is no spin–orbit, zero-point or thermal term, and no vibrations were calculated. The free atom is in each method's lowest state, which needn't be the real atom's.", "search": "Each layer has one atom in the face's smallest cell. It was relaxed from several symmetric places on each of the lowest stacks so far. Each method then relaxed the best again from a shifted start with no symmetry, while the other places may be saddles. The face's smallest cell allows nothing with a longer period, such as a slightly denser or looser layer, a dislocation, a ripple, or an alloy or antiferromagnetic order within a layer, any of which could lie lower. The clean face is unreconstructed too, which favours wetting where the real one reconstructs.", "definitions": "A layer's energy is the best stack's with it less the best without it, for each atom, over the unstrained bulk metal. If the first is negative, a whole layer is lower than large islands on this bare surface, so the metal wets it in equilibrium. If it's positive, this pseudomorphic layer alone doesn't wet.", "known_errors": "This method missed our own mark against measurements. In r²SCAN+rVV10 the first layer's sign gave the observed growth in 29 of 35 pairs, and wrongly said 'wets' in 1 and 'does not wet' in 5, while guessing that metals alone are wetted gets 29. Most of the latter misses are cobalt's. Real growth needn't be in equilibrium, and no nitride or carbide was among those pairs. On twelve of their own faces, metals' layers, which should be zero, were within 0.04 eV of it (about 1% of their cohesive energies). The smallest cell can hold a layer that isn't stable. ", "doubts": ["Some of these results are doubtful; see the notes after them."], "layers'_energies_over_the_bulk_metal_eV": {"layer 1": {"r²SCAN+rVV10": 0.44, "PBEsol": 0.52, "rev-vdW-DF2": 0.34, "RPBE": 0.38}, "layer 2": {"r²SCAN+rVV10": 0.07, "PBEsol": 0.01, "rev-vdW-DF2": 0.09, "RPBE": 0.12}, "layer 3": {"r²SCAN+rVV10": 0.18, "PBEsol": 0.12, "rev-vdW-DF2": 0.1, "RPBE": 0.12}}, "agreement_on_the_sign": {"layer 1": "all 4 methods agree", "layer 2": "too close to tell, as a value is within 0.04 eV of zero", "layer 3": "all 4 methods agree"}, "first_layer's_change_of_the_surface_energy_J_per_m2": {"r²SCAN+rVV10": 0.67, "PBEsol": 0.8, "rev-vdW-DF2": 0.52, "RPBE": 0.59}, "first_layer's_binding_against_free_atoms_eV": {"r²SCAN+rVV10": 1.25, "PBEsol": 1.06, "rev-vdW-DF2": 0.76, "RPBE": 0.36}, "free_atom's_unpaired_electrons": {"r²SCAN+rVV10": 0.0, "PBEsol": 0.0, "rev-vdW-DF2": 0.0, "RPBE": 0.0}, "bulk_metal_cohesive_energy_eV": {"r²SCAN+rVV10": 1.69, "PBEsol": 1.58, "rev-vdW-DF2": 1.1, "RPBE": 0.74}, "in_r²SCAN+rVV10": {"surface_cell_ang": [[2.693, -1.795], [1.795, 2.693]], "bulk_metal": "hcp, with a = 2.595 Å and c = 4.881 Å", "principal_strains_of_the_layers_percent": {"against bcc (100) at the same volume per atom": [6.0, 6.0]}, "clean_slab": {"work_function_eV": 2.23}, "with 1 layer": {"neighbours_beneath_from_the_first_layer_up": ["1 N at 2.24 Å, and straight above N at a depth of 2.24 Å"], "top_layer's_other_places_over_this_one_eV": {"2 Zr at 3.06 Å and 2 N at 3.08 Å": 0.29, "1 Zr at 3.01 Å, and straight above Zr at a depth of 3.01 Å": 0.45}, "bader_charges_from_the_first_layer_up_e": [-0.14], "Hirshfeld_moments_from_the_first_layer_up_muB": [0.0], "work_function_eV": 4.4, "atoms_ang": ["Zr 0.000 0.000 2.000", "N 2.244 0.449 2.000", "N 0.000 0.000 4.289", "Zr 2.244 0.449 4.289", "Zr 0.000 0.000 6.583", "N 2.244 0.449 6.586", "N 0.000 0.000 8.864", "Zr 2.244 0.449 8.875", "Zr 0.000 0.000 11.163", "N 2.244 0.449 11.156", "N 0.000 0.000 13.454", "Zr 2.244 0.449 13.429", "Zr 0.000 0.000 15.755", "N 2.244 0.449 15.807", "Zr 2.244 0.449 18.156", "N 0.000 0.000 17.902", "Zn 0.000 0.000 20.138"]}, "with 2 layers": {"neighbours_beneath_from_the_first_layer_up": ["1 N at 2.17 Å, and straight above N at a depth of 2.17 Å", "4 Zn at 2.49 Å, and straight above Zr at a depth of 3.17 Å"], "bader_charges_from_the_first_layer_up_e": [0.06, -0.1], "Hirshfeld_moments_from_the_first_layer_up_muB": [0.0, 0.0], "work_function_eV": 4.16, "atoms_ang": ["Zr 0.000 0.000 2.000", "N 2.244 0.449 2.000", "N 0.000 0.000 4.289", "Zr 2.244 0.449 4.289", "Zr 0.000 0.000 6.586", "N 2.244 0.449 6.587", "N 0.000 0.000 8.850", "Zr 2.244 0.449 8.885", "Zr 0.000 0.000 11.138", "N 2.244 0.449 11.186", "N 0.000 0.000 13.420", "Zr 2.244 0.449 13.468", "Zr 0.000 0.000 15.720", "N 2.244 0.449 15.774", "Zr 2.244 0.449 18.000", "N 0.000 0.000 18.012", "Zn 0.000 0.000 20.185", "Zn 2.244 0.449 21.172"]}, "with 3 layers": {"neighbours_beneath_from_the_first_layer_up": ["1 N at 2.06 Å, and straight above N at a depth of 2.06 Å", "4 Zn at 2.63 Å, and straight above Zr at a depth of 3.35 Å", "1 Zn at 2.61 Å and 4 Zn at 2.64 Å, and straight above Zn at a depth of 2.61 Å"], "bader_charges_from_the_first_layer_up_e": [0.04, -0.08, 0.02], "Hirshfeld_moments_from_the_first_layer_up_muB": [0.0, 0.0, 0.0], "work_function_eV": 3.84, "atoms_ang": ["Zr 0.000 0.000 2.000", "N 2.244 0.449 2.000", "N 0.000 0.000 4.289", "Zr 2.244 0.449 4.289", "Zr 0.000 0.000 6.579", "N 2.244 0.449 6.590", "N 0.000 0.000 8.849", "Zr 2.244 0.448 8.882", "Zr 0.000 0.000 11.143", "N 2.244 0.448 11.168", "N 0.000 -0.001 13.429", "Zr 2.244 0.448 13.441", "Zr 0.000 -0.001 15.713", "N 2.244 0.448 15.756", "Zr 2.244 0.448 17.991", "N -0.001 -0.001 17.977", "Zn -0.001 -0.001 20.034", "Zn 2.243 0.447 21.336", "Zn 4.487 0.896 22.647"]}}, "notes_on_the_results": {"doubts": ["With the stack of 2, a layer moved from r²SCAN+rVV10's structure by 0.4 Å in RPBE, so that energy is of another structure, which also affects any that is counted from it."]}, "run_times": ["r²SCAN+rVV10 relaxation of a clean slab (16 atoms): 335 s on 16 vCPUs (Intel Xeon).", "r²SCAN+rVV10 relaxation of whole layers, with the search for lower states, in the DFT code, 13 runs (17 to 19 atoms): 119 to 663 s each on 16 vCPUs (AMD EPYC, Intel Xeon).", "r²SCAN+rVV10 relaxation of whole layers from a shifted start, with no symmetry, in the DFT code, 7 runs (17 to 19 atoms): 57 to 164 s each on 16 vCPUs (AMD EPYC, Intel Xeon).", "PBEsol relaxation of a clean slab (16 atoms): 60 s on 16 vCPUs (Intel Xeon).", "PBEsol relaxation of whole layers, with the search for lower states, in the DFT code, 3 runs (17 to 19 atoms): 70 to 332 s each on 16 vCPUs (AMD EPYC, Intel Xeon).", "PBEsol relaxation of whole layers from a shifted start, with no symmetry, in the DFT code, 3 runs (17 to 19 atoms): 47 to 63 s each on 16 vCPUs (AMD EPYC).", "rev-vdW-DF2 relaxation of a clean slab (16 atoms): 21 s on 16 vCPUs (AMD EPYC).", "rev-vdW-DF2 relaxation of whole layers, with the search for lower states, in the DFT code, 3 runs (17 to 19 atoms): 178 to 212 s each on 16 vCPUs (AMD EPYC, Intel Xeon).", "rev-vdW-DF2 relaxation of whole layers from a shifted start, with no symmetry, in the DFT code, 3 runs (17 to 19 atoms): 57 to 113 s each on 16 vCPUs (AMD EPYC, Intel Xeon).", "RPBE relaxation of a clean slab (16 atoms): 52 s on 16 vCPUs (Intel Xeon).", "RPBE relaxation of whole layers, with the search for lower states, in the DFT code, 3 runs (17 to 19 atoms): 80 to 379 s each on 16 vCPUs (AMD EPYC, Intel Xeon).", "RPBE relaxation of whole layers from a shifted start, with no symmetry, in the DFT code, 3 runs (17 to 19 atoms): 52 to 80 s each on 16 vCPUs (AMD EPYC).", "r²SCAN+rVV10 single point of a clean slab, with the search for lower states, in the DFT code (16 atoms): 161 s on 16 vCPUs (AMD EPYC).", "r²SCAN+rVV10 states of a free atom in the DFT code (1 atoms): 29 s on 8 vCPUs (AMD EPYC).", "r²SCAN+rVV10 relaxation of a bulk metal in the DFT code (2 atoms): 12 s on 8 vCPUs (AMD EPYC).", "PBEsol single point of a clean slab, with the search for lower states, in the DFT code (16 atoms): 219 s on 16 vCPUs (Intel Xeon).", "PBEsol states of a free atom in the DFT code (1 atoms): 13 s on 8 vCPUs (AMD EPYC).", "PBEsol relaxation of a bulk metal in the DFT code (2 atoms): 9 s on 8 vCPUs (AMD EPYC).", "rev-vdW-DF2 single point of a clean slab, with the search for lower states, in the DFT code (16 atoms): 340 s on 16 vCPUs (Intel Xeon).", "rev-vdW-DF2 states of a free atom in the DFT code (1 atoms): 20 s on 8 vCPUs (AMD EPYC).", "rev-vdW-DF2 relaxation of a bulk metal in the DFT code (2 atoms): 12 s on 8 vCPUs (AMD EPYC).", "RPBE single point of a clean slab, with the search for lower states, in the DFT code (16 atoms): 247 s on 16 vCPUs (Intel Xeon).", "RPBE states of a free atom in the DFT code (1 atoms): 15 s on 8 vCPUs (AMD EPYC).", "RPBE relaxation of a bulk metal in the DFT code (2 atoms): 10 s on 8 vCPUs (AMD EPYC)."]}